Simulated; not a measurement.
{"formula": "Ti3Pd5", "space_group": "Ibam", "property": "Bader charges", "method": {"name": "r²SCAN, with Bader's analysis of the density", "program": "our DFT code", "known_error": "In our tests on over 100 crystals, our DFT code's and VASP's mean charges of an element differed by 0.01 e in the median, and by about 0.3 e at most, in perchlorates, where our DFT code's match a calculation with all the electrons."}, "notes": ["Sites are numbered by element in the order of the structure's list, and are given only where an element's atoms differ by 0.05 e or more.", "A Bader charge is not an oxidation state: in a salt it's usually smaller, and in an alloy it also counts how the atoms share the space.", "Our own script averages the atoms' charges, and gives any maximum of the density on a bond between two like atoms of a non-metal or metalloid to those atoms.", "Electrons between the atoms, as in an electride, count as an atom's unless the density has a maximum there."], "values": {"mean_charges_e": {"Ti": 1.51, "Pd": -0.91}, "charges_of_unlike_sites_e": {"Pd1": -0.88, "Pd2": -0.81, "Pd3": -1.02}, "mean_basin_volumes_Å3": {"Ti": 9.8, "Pd": 18.5}}, "structure": {"cell": {"a": 5.408, "b": 10.898, "c": 8.275}, "sites": [["Ti", "4a", 0, 0, 0.25], ["Ti", "8j", 0.2041, 0.3528, 0], ["Pd", "4b", 0.5, 0, 0.25], ["Pd", "8g", 0, 0.244, 0.25], ["Pd", "8j", 0.2097, 0.1026, 0]], "relaxed_in": "r²SCAN", "starting_structure": "a guess, made by putting other elements into another crystal's structure, and relaxing or resizing it with learned potentials"}, "ground_state": {"method": "r²SCAN", "program": "our DFT code", "energy_above_hull_meV_per_atom": 3, "magnetic_order": "none"}, "run_times": {"this_property": ["Our DFT code, r²SCAN single point with Bader charges (16 atoms, 360 k-points): 10 s on 16 vCPUs (AMD EPYC)."]}}